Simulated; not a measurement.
{"formula": "Ba3ZnPtO6", "space_group": "R-3c", "property": "infrared spectrum", "method": {"name": "r²SCAN, from the harmonic vibrations at Γ and the Born charges", "program": "dft", "known_error": "In our tests of r²SCAN on 200 measured infrared and Raman lines of 41 crystals, half of the frequencies were within 1.6% and nine in ten within 7%, soft ones worst, but no intensity was compared with a measurement."}, "notes": ["By symmetry, the optical modes are 4A1g + 10Eg, seen in Raman spectra alone; 6A2u + 11Eu, seen in infrared spectra alone; and 5A1u + 6A2g, seen in neither.", "Only a few kinds of bond are examined in naming a mode's motion, so it may also stretch others.", "The lines are at their harmonic, transverse frequencies. Stability away from Γ wasn't calculated. Intensities are areas, averaged over directions and for a mole of the formula as it's written. A relative one has the largest as 100, and is null where symmetry forbids the line. Brackets give the direction of the field that is absorbed. Only the main shares of the kinetic energy are given.", "The values leave out spin–orbit coupling.", "The remaining notes are on the crystal's structure and ground state.", "In our tests on compounds of Rh, Ir, Pd, Pt or Au with oxygen or a halogen, the gap in r²SCAN was typically 30 to 50% narrower than HSE06's, which may itself be too wide.", "With spin–orbit coupling a gap in r²SCAN is usually too narrow, so it needn't be nearer the real one than the gap without."], "structure": {"cell": {"a": 10.118, "c": 11.49}, "sites": [["Ba", "18e", 0.3621, 0, 0.25], ["Zn", "6a", 0, 0, 0.25], ["Pt", "6b", 0, 0, 0], ["O", "36f", 0.0161, 0.1619, 0.3856]], "relaxed_in": "r²SCAN", "starting_structure": "a guess, made by putting other elements into another crystal's structure, and relaxing or resizing it with learned potentials"}, "values": {"infrared_active_lines": 17, "strongest_line_cm-1": 539, "its_intensity_km_per_mol": 1711, "total_intensity_km_per_mol": 6554, "highest_polar_longitudinal_frequency_cm-1": 609, "lines": [{"frequency_cm-1": 85, "symmetry": "A2g", "relative_intensity": null, "raman_active": false, "kinetic_energy": "Ba 98%"}, {"frequency_cm-1": 88, "symmetry": "Eg", "relative_intensity": null, "raman_active": true, "kinetic_energy": "Ba 81%, Zn 18%"}, {"frequency_cm-1": 88, "symmetry": "Eu (⊥ c)", "relative_intensity": 0, "raman_active": false, "kinetic_energy": "Ba 97%"}, {"frequency_cm-1": 91, "symmetry": "A2u (∥ c)", "relative_intensity": 2, "raman_active": false, "kinetic_energy": "Ba 80%"}, {"frequency_cm-1": 91, "symmetry": "A1g", "relative_intensity": null, "raman_active": true, "kinetic_energy": "Ba 99%"}, {"frequency_cm-1": 101, "symmetry": "A2u (∥ c)", "relative_intensity": 3, "raman_active": false, "kinetic_energy": "Ba 63%, Zn 17%, Pt 16%"}, {"frequency_cm-1": 103, "symmetry": "Eg", "relative_intensity": null, "raman_active": true, "kinetic_energy": "Ba 70%, Zn 22%"}, {"frequency_cm-1": 110, "symmetry": "Eu (⊥ c)", "relative_intensity": 4, "raman_active": false, "kinetic_energy": "Pt 52%, Ba 22%"}, {"frequency_cm-1": 118, "symmetry": "Eu (⊥ c)", "relative_intensity": 18, "raman_active": false, "kinetic_energy": "Pt 45%, Zn 40%"}, {"frequency_cm-1": 127, "symmetry": "Eg", "relative_intensity": null, "raman_active": true, "kinetic_energy": "Ba 72%, Zn 25%"}, {"frequency_cm-1": 130, "symmetry": "A1u", "relative_intensity": null, "raman_active": false, "kinetic_energy": "Ba 86%"}, {"frequency_cm-1": 130, "symmetry": "A2g", "relative_intensity": null, "raman_active": false, "kinetic_energy": "Ba 86%"}, {"frequency_cm-1": 137, "symmetry": "Eg", "relative_intensity": null, "raman_active": true, "kinetic_energy": "O 78%"}, {"frequency_cm-1": 141, "symmetry": "Eu (⊥ c)", "relative_intensity": 9, "raman_active": false, "kinetic_energy": "Ba 52%, Zn 34%"}, {"frequency_cm-1": 148, "symmetry": "Eu (⊥ c)", "relative_intensity": 22, "raman_active": false, "kinetic_energy": "Ba 69%, Pt 22%"}, {"frequency_cm-1": 167, "symmetry": "Eg", "relative_intensity": null, "raman_active": true, "kinetic_energy": "Ba 60%, Zn 25%"}, {"frequency_cm-1": 170, "symmetry": "A1u", "relative_intensity": null, "raman_active": false, "kinetic_energy": "Pt 71%, O 16%"}, {"frequency_cm-1": 193, "symmetry": "Eg", "relative_intensity": null, "raman_active": true, "kinetic_energy": "O 98%"}, {"frequency_cm-1": 196, "symmetry": "A2g", "relative_intensity": null, "raman_active": false, "kinetic_energy": "Zn 57%, O 34%"}, {"frequency_cm-1": 205, "symmetry": "A2u (∥ c)", "relative_intensity": 38, "raman_active": false, "kinetic_energy": "Zn 71%, Pt 16%"}, {"frequency_cm-1": 206, "symmetry": "A2g", "relative_intensity": null, "raman_active": false, "kinetic_energy": "O 68%, Zn 25%"}, {"frequency_cm-1": 210, "symmetry": "A1g", "relative_intensity": null, "raman_active": true, "kinetic_energy": "O 99%"}, {"frequency_cm-1": 265, "symmetry": "Eu (⊥ c)", "relative_intensity": 2, "raman_active": false, "kinetic_energy": "O 95%"}, {"frequency_cm-1": 278, "symmetry": "A2u (∥ c)", "relative_intensity": 0, "raman_active": false, "kinetic_energy": "O 100%"}, {"frequency_cm-1": 290, "symmetry": "A1u", "relative_intensity": null, "raman_active": false, "kinetic_energy": "O 100%"}, {"frequency_cm-1": 309, "symmetry": "Eu (⊥ c)", "relative_intensity": 41, "raman_active": false, "kinetic_energy": "O 90%"}, {"frequency_cm-1": 313, "symmetry": "A2g", "relative_intensity": null, "raman_active": false, "kinetic_energy": "O 98%"}, {"frequency_cm-1": 328, "symmetry": "Eg", "relative_intensity": null, "raman_active": true, "kinetic_energy": "O 99%"}, {"frequency_cm-1": 355, "symmetry": "Eg", "relative_intensity": null, "raman_active": true, "kinetic_energy": "O 98%"}, {"frequency_cm-1": 364, "symmetry": "Eu (⊥ c)", "relative_intensity": 5, "raman_active": false, "kinetic_energy": "O 97%"}, {"frequency_cm-1": 379, "symmetry": "Eu (⊥ c)", "relative_intensity": 23, "raman_active": false, "kinetic_energy": "O 93%"}, {"frequency_cm-1": 380, "symmetry": "A2u (∥ c)", "relative_intensity": 28, "raman_active": false, "kinetic_energy": "O 83%, Pt 17%"}, {"frequency_cm-1": 408, "symmetry": "A1g", "relative_intensity": null, "raman_active": true, "kinetic_energy": "O 100%"}, {"frequency_cm-1": 455, "symmetry": "A1u", "relative_intensity": null, "raman_active": false, "kinetic_energy": "O 93%"}, {"frequency_cm-1": 498, "symmetry": "A2u (∥ c)", "relative_intensity": 74, "raman_active": false, "kinetic_energy": "O 86%", "motion": "stretches Pt–O"}, {"frequency_cm-1": 499, "symmetry": "Eu (⊥ c)", "relative_intensity": 13, "raman_active": false, "kinetic_energy": "O 87%", "motion": "stretches Pt–O"}, {"frequency_cm-1": 530, "symmetry": "A1u", "relative_intensity": null, "raman_active": false, "kinetic_energy": "O 89%", "motion": "stretches Pt–O"}, {"frequency_cm-1": 539, "symmetry": "Eu (⊥ c)", "relative_intensity": 100, "raman_active": false, "kinetic_energy": "O 91%", "motion": "stretches Pt–O"}, {"frequency_cm-1": 560, "symmetry": "Eg", "relative_intensity": null, "raman_active": true, "kinetic_energy": "O 100%", "motion": "stretches Pt–O"}, {"frequency_cm-1": 577, "symmetry": "Eg", "relative_intensity": null, "raman_active": true, "kinetic_energy": "O 100%", "motion": "stretches Pt–O"}, {"frequency_cm-1": 586, "symmetry": "A2g", "relative_intensity": null, "raman_active": false, "kinetic_energy": "O 100%", "motion": "stretches Pt–O"}, {"frequency_cm-1": 597, "symmetry": "A1g", "relative_intensity": null, "raman_active": true, "kinetic_energy": "O 100%", "motion": "stretches Pt–O"}]}, "ground_state": {"method": "r²SCAN", "program": "dft", "energy_above_hull_meV_per_atom": 0, "magnetic_order": "none"}, "notes_on_the_results": {"notes": ["The Born charges, as means over directions and each element's atoms, are 2.89 for Ba, 2.17 for Zn, 2.19 for Pt and −2.17 for O. A line's dipole needn't follow from the mean Born charges, since their principal values run from 2.30 to 3.36 for Ba, from 1.43 to 3.65 for Zn, from 1.84 to 2.90 for Pt and from −3.10 to −1.58 for O."]}, "run_times": {"this_property": ["r²SCAN DFPT Γ-point phonons, permittivity and Born charges with their ground state (22 atoms, 32 k-points, further k-points of its own for the field's response): 36 s on 16 vCPUs (AMD EPYC)."]}}